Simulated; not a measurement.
{"material": "Fm-3m HoS(100) on Pnma LaInO₃(100)", "family": "metals on semiconductors and insulators", "design": {"substrate": "LaInO3", "film": "HoS", "fit": 1}, "method": "One abrupt interface between two stoichiometric slabs in vacuum, at 0 K, with the film strained to the substrate. Indices are on the axes of each space group's standard setting. Each crystal was relaxed beforehand in r²SCAN+rVV10 in VASP. The learned potential PET-MAD ranked its faces and endings, and with D3 chose the arrangement, and but for magnetic metals and some other magnets set the film's thinning and inner displacements and each slab's far face, which DFT holds as they are. r²SCAN+rVV10 in our DFT code (PAW, 480 eV, dipole correction) relaxed up to 6 Å on each side of the interface, and the same atoms of each slab alone, for up to three pairs of endings. The values are those of the pair with the highest work of separation less the cost of its two cuts, which is the potential's less what the bare slabs gain in DFT. Band edges are those of the unstrained bulk crystals in HSE06, plus any spin–orbit shift from r²SCAN in VASP, lined up by the atoms' potentials in each slab's middle, and followed to the interface along any field there.", "check_against_measurements": {"summary": "The barriers were compared with published measurements on 249 pairs, whatever face was measured and with a pair's two barriers related by its measured gap, and were 0.45 eV off for electrons and 0.53 for holes (root mean square), with the largest misses on wide gaps. Their differences between two substrates under one metal beat predicting none, though for electrons only narrowly without the gaps of over 5 eV, but those between two metals on one substrate didn't: they were 0.44 eV off against 0.38, though 70% of those measured at 0.2 eV or more had the right sign. The works were compared with those of 62 pairs, mostly from liquid drops on ceramics or glass and then raised by 28% (the median by which the solid metals' calculated surface energies exceed their liquids' measured surface tensions), and were 0.76 J/m² too high on average, most of all on nitrides, SiC and diamond, and their differences were worse than predicting none (1.04 against 0.54 J/m²). The dipole is unchecked. Where two metals' barriers were calculated to differ by 0.65 eV or more, the measured difference was typically a third of that, so a ranking of metals is the calculation's, and may not hold in real contacts. The 25 electron barriers that were calculated at 0.6 eV or less, with 1.5 eV or more for holes, were 0.5 eV too low on average. About a fifth of the library was added after this comparison: most of its magnets, ordered alloys and semimetals, every crystal of over 24 atoms, and those with Pr, Nd or a noble gas. Eleven electron barriers with those metals, seven of them Cr's, were then 0.77 eV off, or 0.43 without Cr on BN, which was 2.2 eV too low. Three more were stopped unfinished.", "properties": {"electron barrier": {"bar": "missed, with an error in a change of substrate of 0.63 eV, against a bar of 0.40 and 1.31 for predicting no change", "least_change_taken_as_resolved": "0.65 eV"}, "hole barrier": {"bar": "missed, with an error in a change of substrate of 0.80 eV, against a bar of 0.40 and 1.71 for predicting no change", "least_change_taken_as_resolved": "0.8 eV"}}, "failed": {"a barrier's change between two metals on one substrate": "an error of 0.44 eV, against a bar of 0.40 and 0.38 for predicting no change", "work of separation": "an error in a change of 1.04 J/m², against a bar of 0.45 and 0.54 for predicting no change"}}, "warnings": ["The 4f electrons of Ho are held in the core, as for a trivalent atom, by pslibrary's PAW files with an added f projector that was set by agreement with VASP.", "Nothing tests how far the two crystals would react in time, or whether this interface could be grown. Other faces, endings or oxygen contents can give very different values."], "caution": "Some of these results are doubtful; see the notes after them.", "substrate": {"formula": "LaInO3", "space_group": "Pnma", "lattice_lengths_A": [5.941, 8.227, 5.723], "face": "(100)", "cells_in_the_ending": 1, "outer_planes_before_relaxing": "O₂, LaO at 0.9 Å, In₂O at 1.3 Å, La at 1.5 Å", "on_the_relaxed_bare_face": "each element's outermost atom lies at a depth of 0.0 Å for O, 0.7 Å for La and 0.9 Å for In", "hse06_gap_eV": 4.35, "r2scan_rvv10_gap_without_spin_orbit_coupling_eV": 3.51, "spin_orbit_coupling_included": true, "bare_ionisation_energy_eV": 6.87, "bare_electron_affinity_eV": 2.52}, "film": {"formula": "HoS", "space_group": "Fm-3m", "lattice_lengths_A": [5.457, 5.457, 5.457], "face": "(100)", "cells_in_the_ending": 1, "outer_planes_before_relaxing": "HoS, HoS at 2.7 Å", "on_the_relaxed_bare_face": "each element's outermost atom lies at a depth of 0.0 Å for S and 0.3 Å for Ho", "note": "The lattice lengths are the unstrained crystal's, and the bare levels the strained film's.", "bare_work_function_eV": 2.33}, "fit": "6 cells of HoS(100) on 2 of LaInO₃(100), with [001] along [001], in 94.2 Å² and 200 atoms; the film is strained by +4.9% and +0.5% in the plane and −0.5% along its normal", "values": {"electron_barrier_eV": 0.13, "hole_barrier_eV": 4.22, "work_of_separation_J_per_m2": 1.83, "shortest_distance_across_A": 2.13, "interface_dipole_eV": -0.32}, "standard_errors": {"electron_barrier_eV": 0.2, "hole_barrier_eV": 0.2, "interface_dipole_eV": 0.2}, "definitions": {"electron_barrier_eV": "The substrate's conduction edge less the Fermi level.", "hole_barrier_eV": "The Fermi level less the substrate's valence edge.", "work_of_separation_J_per_m2": "The energy to part the interface into two relaxed slabs, with the film still strained.", "shortest_distance_across_A": "The shortest distance between an atom of the substrate and one of the film.", "interface_dipole_eV": "How far joining raises the film's levels against the substrate's, from where a common vacuum level puts them.", "standard_errors": "Rough allowances for tied endings, a field in a slab, charge in r²SCAN's bands or a semimetal's gap on the k-mesh. They aren't statistical, and leave out the method's own error."}, "search": ["the learned potential PET-MAD, with D3's dispersion, relaxed 32 placings, and has a work of separation of 1.82 J/m² for this one", "LaInO₃ ends, before relaxing and in one cell of its face, in O₂, LaO at 0.9 Å, In₂O at 1.3 Å, La at 1.5 Å", "HoS ends, before relaxing and in one cell of its face, in HoS, HoS at 2.7 Å", "the potential has no spin, and was given Y in place of Ho"], "other_endings": [], "bonding": "shortest distance across 2.13 Å (Ho–O, the film's atom first); contacts within 1.17 times their covalent radii and 0.7 Å of both atoms' shortest: Ho–O 9.6 per nm² at 2.13–2.52 Å, S–La 1.1 per nm² at 3.33 Å", "structure": {"cell_A": [[5.723, 0.0, 0.0], [0.0, 16.454, 0.0], [0.0, 0.0, 48.0]], "symbols": "O O La O In In O La O O O O La O In In O La O O O O La O In In O La O O O O La O In In O La O O O O La O In In O La O O O O La O In In O La O O O O La O In In O La O O O O La O In In O La O O O O La O In In O La O O O O La O In In O La O O O O La O In In O La O O O O La O In In O La O O O O La O In In O La O O O O La O In In O La O O Ho S Ho S Ho S Ho S Ho S Ho S Ho S Ho S Ho S Ho S Ho S Ho S Ho S Ho S Ho S Ho S Ho S Ho S Ho S Ho S Ho S Ho S Ho S Ho S Ho S Ho S Ho S Ho S Ho S Ho S", "substrate_atoms": 140, "positions_from_the_learned_potential_A": [[3.78, 3.97, 7.44], [3.78, 0.14, 7.44], [3.01, 6.17, 8.1], [0.65, 2.06, 8.03], [5.64, 0.11, 8.38], [5.64, 4.0, 8.38], [5.31, 6.17, 8.47], [2.93, 2.06, 8.5], [1.69, 4.6, 9.44], [1.69, 7.74, 9.44], [4.66, 3.68, 10.23], [4.66, 0.43, 10.23], [0.12, 6.17, 10.92], [2.22, 2.06, 10.96], [2.84, 0.02, 11.26], [2.84, 4.09, 11.26], [3.46, 6.17, 11.43], [5.64, 2.06, 11.64], [1.12, 4.61, 12.46], [1.12, 7.73, 12.46], [3.98, 3.62, 13.08], [3.98, 0.5, 13.08], [2.77, 6.17, 13.94], [0.65, 2.06, 13.98], [0.0, 0.0, 14.25], [0.0, 4.11, 14.25], [5.07, 6.17, 14.52], [2.95, 2.06, 14.57], [1.74, 4.61, 15.43], [1.74, 7.73, 15.43], [4.6, 3.62, 16.05], [4.6, 0.5, 16.05], [0.09, 6.17, 16.91], [2.21, 2.06, 16.95], [2.86, 0.0, 17.22], [2.86, 4.11, 17.22], [3.52, 6.17, 17.49], [5.63, 2.06, 17.54], [1.12, 4.61, 18.4], [1.12, 7.73, 18.4], [3.98, 3.62, 19.02], [3.98, 0.5, 19.02], [2.77, 6.17, 19.88], [0.65, 2.06, 19.92], [0.0, 0.0, 20.19], [0.0, 4.11, 20.19], [5.07, 6.17, 20.47], [2.95, 2.06, 20.51], [1.74, 4.61, 21.37], [1.74, 7.73, 21.37], [4.61, 3.68, 21.97], [4.62, 0.55, 21.93], [0.04, 6.13, 22.78], [2.32, 2.05, 23.04], [2.98, 16.44, 23.15], [2.87, 4.13, 23.15], [3.47, 6.17, 23.52], [5.69, 2.13, 23.38], [1.14, 4.55, 24.4], [0.97, 7.66, 24.37], [4.18, 3.57, 24.79], [4.42, 0.58, 24.72], [2.52, 6.2, 25.8], [0.93, 1.86, 26.68], [0.16, 16.4, 26.24], [5.64, 4.28, 26.24], [4.57, 6.44, 26.87], [3.21, 2.01, 26.22], [2.71, 4.23, 27.38], [1.61, 8.09, 27.21], [3.78, 12.2, 7.44], [3.78, 8.37, 7.44], [3.01, 14.4, 8.1], [0.65, 10.28, 8.03], [5.64, 8.34, 8.38], [5.64, 12.23, 8.38], [5.31, 14.39, 8.47], [2.93, 10.29, 8.5], [1.69, 12.82, 9.44], [1.69, 15.97, 9.44], [4.66, 11.9, 10.23], [4.66, 8.66, 10.23], [0.12, 14.4, 10.92], [2.22, 10.28, 10.96], [2.84, 8.25, 11.26], [2.84, 12.32, 11.26], [3.46, 14.4, 11.43], [5.64, 10.28, 11.64], [1.12, 12.84, 12.46], [1.12, 15.96, 12.46], [3.98, 11.84, 13.08], [3.98, 8.72, 13.08], [2.77, 14.4, 13.94], [0.65, 10.28, 13.98], [0.0, 8.23, 14.25], [0.0, 12.34, 14.25], [5.07, 14.4, 14.52], [2.95, 10.28, 14.57], [1.74, 12.84, 15.43], [1.74, 15.96, 15.43], [4.6, 11.84, 16.05], [4.6, 8.72, 16.05], [0.09, 14.4, 16.91], [2.21, 10.28, 16.95], [2.86, 8.23, 17.22], [2.86, 12.34, 17.22], [3.52, 14.4, 17.49], [5.63, 10.28, 17.54], [1.12, 12.84, 18.4], [1.12, 15.96, 18.4], [3.98, 11.84, 19.02], [3.98, 8.72, 19.02], [2.77, 14.4, 19.88], [0.65, 10.28, 19.92], [0.0, 8.23, 20.19], [0.0, 12.34, 20.19], [5.07, 14.4, 20.47], [2.95, 10.28, 20.51], [1.74, 12.84, 21.37], [1.74, 15.96, 21.37], [4.57, 11.84, 21.96], [4.57, 8.67, 22.01], [0.2, 14.43, 22.85], [2.19, 10.28, 23.08], [2.79, 8.2, 23.15], [2.85, 12.37, 23.12], [3.62, 14.4, 23.45], [5.53, 10.29, 23.46], [1.19, 12.85, 24.5], [1.4, 15.94, 24.51], [3.96, 11.86, 24.86], [3.8, 8.65, 25.02], [2.91, 14.22, 25.85], [0.33, 10.22, 25.8], [5.52, 8.16, 26.13], [5.54, 12.3, 26.37], [1.15, 14.79, 27.11], [2.58, 10.34, 26.12], [2.66, 12.36, 27.53], [4.03, 16.38, 27.29], [1.24, 13.86, 40.28], [4.1, 13.86, 40.56], [4.1, 13.86, 37.72], [1.24, 13.86, 37.66], [1.24, 13.86, 34.95], [4.1, 13.86, 34.95], [4.11, 13.85, 32.29], [1.25, 13.85, 32.06], [1.31, 13.68, 28.94], [4.2, 13.94, 29.59], [1.24, 2.89, 40.28], [4.1, 2.89, 40.56], [4.1, 2.89, 37.72], [1.24, 2.89, 37.66], [1.24, 2.89, 34.95], [4.1, 2.89, 34.95], [4.12, 2.9, 32.26], [1.25, 2.89, 32.08], [1.24, 3.03, 28.74], [4.17, 2.79, 29.49], [4.1, 0.15, 40.28], [1.24, 0.15, 40.56], [1.24, 0.15, 37.72], [4.1, 0.15, 37.66], [4.1, 0.15, 34.95], [1.24, 0.15, 34.95], [1.25, 0.15, 32.26], [4.11, 0.16, 32.19], [4.11, 0.11, 29.42], [1.27, 0.22, 29.53], [1.24, 8.38, 40.28], [4.1, 8.38, 40.56], [4.1, 8.37, 37.72], [1.24, 8.38, 37.66], [1.24, 8.37, 34.95], [4.1, 8.37, 34.95], [4.1, 8.38, 32.21], [1.24, 8.36, 32.15], [1.31, 8.3, 29.34], [4.13, 8.46, 29.34], [4.1, 5.63, 40.28], [1.24, 5.63, 40.56], [1.24, 5.63, 37.72], [4.1, 5.63, 37.66], [4.1, 5.63, 34.95], [1.24, 5.63, 34.95], [1.22, 5.62, 32.28], [4.08, 5.63, 32.03], [4.04, 5.43, 28.8], [1.16, 5.64, 29.56], [4.1, 11.12, 40.28], [1.24, 11.12, 40.56], [1.24, 11.12, 37.72], [4.1, 11.12, 37.66], [4.1, 11.12, 34.95], [1.24, 11.12, 34.95], [1.2, 11.11, 32.28], [4.05, 11.12, 32.08], [3.94, 11.33, 29.27], [1.09, 10.99, 29.57]], "relaxed_positions_A": [[3.78, 3.97, 7.44], [3.78, 0.14, 7.44], [3.01, 6.17, 8.1], [0.65, 2.06, 8.03], [5.64, 0.11, 8.38], [5.64, 4.0, 8.38], [5.31, 6.17, 8.47], [2.93, 2.06, 8.5], [1.69, 4.6, 9.44], [1.69, 7.74, 9.44], [4.66, 3.68, 10.23], [4.66, 0.43, 10.23], [0.12, 6.17, 10.92], [2.22, 2.06, 10.96], [2.84, 0.02, 11.26], [2.84, 4.09, 11.26], [3.46, 6.17, 11.43], [5.64, 2.06, 11.64], [1.12, 4.61, 12.46], [1.12, 7.73, 12.46], [3.98, 3.62, 13.08], [3.98, 0.5, 13.08], [2.77, 6.17, 13.94], [0.65, 2.06, 13.98], [0.0, 0.0, 14.25], [0.0, 4.11, 14.25], [5.07, 6.17, 14.52], [2.95, 2.06, 14.57], [1.74, 4.61, 15.43], [1.74, 7.73, 15.43], [4.6, 3.62, 16.05], [4.6, 0.5, 16.05], [0.09, 6.17, 16.91], [2.21, 2.06, 16.95], [2.86, 0.0, 17.22], [2.86, 4.11, 17.22], [3.52, 6.17, 17.49], [5.63, 2.06, 17.54], [1.12, 4.61, 18.4], [1.12, 7.73, 18.4], [3.98, 3.62, 19.02], [3.98, 0.5, 19.02], [2.77, 6.17, 19.88], [0.65, 2.06, 19.92], [0.0, 0.0, 20.19], [0.0, 4.11, 20.19], [5.07, 6.17, 20.47], [2.95, 2.06, 20.51], [1.74, 4.61, 21.37], [1.74, 7.73, 21.37], [4.6, 3.68, 21.97], [4.61, 0.56, 21.92], [0.03, 6.15, 22.82], [2.29, 2.06, 22.98], [2.97, 16.44, 23.17], [2.87, 4.14, 23.18], [3.47, 6.18, 23.53], [5.68, 2.11, 23.4], [1.13, 4.61, 24.42], [0.95, 7.7, 24.37], [4.19, 3.55, 24.8], [4.4, 0.59, 24.73], [2.51, 6.25, 25.83], [0.94, 1.88, 26.64], [0.18, 16.39, 26.24], [5.63, 4.27, 26.25], [4.61, 6.39, 26.81], [3.24, 2.01, 26.3], [2.7, 4.27, 27.38], [1.61, 8.07, 27.22], [3.78, 12.2, 7.44], [3.78, 8.37, 7.44], [3.01, 14.4, 8.1], [0.65, 10.28, 8.03], [5.64, 8.34, 8.38], [5.64, 12.23, 8.38], [5.31, 14.39, 8.47], [2.93, 10.29, 8.5], [1.69, 12.82, 9.44], [1.69, 15.97, 9.44], [4.66, 11.9, 10.23], [4.66, 8.66, 10.23], [0.12, 14.4, 10.92], [2.22, 10.28, 10.96], [2.84, 8.25, 11.26], [2.84, 12.32, 11.26], [3.46, 14.4, 11.43], [5.64, 10.28, 11.64], [1.12, 12.84, 12.46], [1.12, 15.96, 12.46], [3.98, 11.84, 13.08], [3.98, 8.72, 13.08], [2.77, 14.4, 13.94], [0.65, 10.28, 13.98], [0.0, 8.23, 14.25], [0.0, 12.34, 14.25], [5.07, 14.4, 14.52], [2.95, 10.28, 14.57], [1.74, 12.84, 15.43], [1.74, 15.96, 15.43], [4.6, 11.84, 16.05], [4.6, 8.72, 16.05], [0.09, 14.4, 16.91], [2.21, 10.28, 16.95], [2.86, 8.23, 17.22], [2.86, 12.34, 17.22], [3.52, 14.4, 17.49], [5.63, 10.28, 17.54], [1.12, 12.84, 18.4], [1.12, 15.96, 18.4], [3.98, 11.84, 19.02], [3.98, 8.72, 19.02], [2.77, 14.4, 19.88], [0.65, 10.28, 19.92], [0.0, 8.23, 20.19], [0.0, 12.34, 20.19], [5.07, 14.4, 20.47], [2.95, 10.28, 20.51], [1.74, 12.84, 21.37], [1.74, 15.96, 21.37], [4.57, 11.82, 21.94], [4.56, 8.67, 22.0], [0.19, 14.42, 22.89], [2.17, 10.27, 22.97], [2.79, 8.21, 23.17], [2.85, 12.36, 23.14], [3.63, 14.4, 23.45], [5.55, 10.29, 23.48], [1.17, 12.84, 24.45], [1.37, 15.95, 24.48], [3.95, 11.84, 24.86], [3.8, 8.67, 25.01], [2.95, 14.24, 25.88], [0.37, 10.26, 25.82], [5.5, 8.21, 26.18], [5.57, 12.34, 26.33], [1.2, 14.82, 27.14], [2.61, 10.36, 26.2], [2.64, 12.41, 27.52], [4.05, 16.36, 27.28], [1.24, 13.83, 40.17], [4.1, 13.83, 40.46], [4.1, 13.83, 37.61], [1.24, 13.83, 37.55], [1.24, 13.83, 34.84], [4.1, 13.83, 34.84], [4.12, 13.8, 32.17], [1.26, 13.83, 32.01], [1.36, 13.67, 28.93], [4.23, 13.92, 29.51], [1.24, 2.86, 40.17], [4.1, 2.86, 40.46], [4.1, 2.86, 37.61], [1.24, 2.86, 37.55], [1.24, 2.86, 34.84], [4.1, 2.86, 34.84], [4.11, 2.86, 32.16], [1.25, 2.87, 32.04], [1.22, 3.04, 28.72], [4.16, 2.75, 29.42], [4.1, 0.12, 40.17], [1.24, 0.12, 40.46], [1.24, 0.12, 37.61], [4.1, 0.12, 37.55], [4.1, 0.12, 34.84], [1.24, 0.12, 34.84], [1.27, 0.13, 32.16], [4.12, 0.12, 32.16], [4.13, 0.08, 29.42], [1.27, 0.25, 29.49], [1.24, 8.34, 40.17], [4.1, 8.35, 40.46], [4.1, 8.34, 37.61], [1.24, 8.34, 37.55], [1.24, 8.34, 34.84], [4.1, 8.34, 34.84], [4.09, 8.37, 32.1], [1.22, 8.34, 32.12], [1.3, 8.29, 29.34], [4.12, 8.36, 29.32], [4.1, 5.6, 40.17], [1.24, 5.6, 40.46], [1.24, 5.6, 37.61], [4.1, 5.6, 37.55], [4.1, 5.6, 34.84], [1.24, 5.6, 34.84], [1.22, 5.6, 32.19], [4.08, 5.6, 32.0], [4.04, 5.43, 28.79], [1.14, 5.63, 29.52], [4.1, 11.09, 40.17], [1.24, 11.09, 40.46], [1.24, 11.09, 37.61], [4.1, 11.09, 37.55], [4.1, 11.08, 34.84], [1.24, 11.08, 34.84], [1.21, 11.07, 32.16], [4.07, 11.08, 32.08], [3.97, 11.28, 29.34], [1.09, 10.97, 29.48]], "largest_force_eV_per_A": 0.07}, "notes_on_the_results": {"known_limit": "Against measurements of liquid metals on crystals with a gap, this method's works of separation did worse than predicting no change. They are those of ideal, clean faces, and can be many times the measured ones, above all on diamond, SiC and nitrides. Where our DFT code holds a lanthanide's 4f shell in the core, it uses pslibrary's PAW files with an added f projector. That projector was set by agreement with VASP, so a repeat in VASP isn't wholly independent. ", "warnings": ["The Fermi level has reached r²SCAN's own conduction band, whose carriers hold it back, so the barriers are less sure. The edges are read just behind the relaxed atoms.", "The joined cell has rearranged, moving an atom of O in LaInO₃ by 2.3 Å, and another search could end elsewhere."]}, "run_times": ["structure search with the learned potential PET-MAD and D3 (200 atoms): 568 s on 16 vCPUs (AMD EPYC).", "r²SCAN+rVV10 potentials and edges of a bulk crystal in our DFT code (20 atoms): 13 s on 16 vCPUs (AMD EPYC).", "HSE06 band edges of a bulk crystal in our DFT code (20 atoms): 16 s on 60 vCPUs (AMD EPYC).", "r²SCAN+rVV10 relaxation of a slab in our DFT code, 3 runs (60 to 200 atoms): 114 to 667 s each on 16 vCPUs (AMD EPYC, Intel Xeon).", "r²SCAN+rVV10 single point of a slab in our DFT code (200 atoms): 248 s on 60 vCPUs (Intel Xeon).", "r²SCAN+rVV10 single point of a slab in our DFT code, 2 runs (60 to 140 atoms): 70 to 298 s each on 16 vCPUs (Intel Xeon)."]}